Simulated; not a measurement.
{"title": "Electromigration through the bulk of LaSi2: activation energies and diffusion coefficients", "crystal": {"formula": "LaSi2", "structure": "ThSi2 type", "space group": "I4_1/amd (141)", "r²SCAN conventional cell's edges in Å, and its angles": [4.376, 4.376, 13.696, 90.0, 90.0, 90.0]}, "method": "Plane-wave PAW DFT in our DFT code, in a periodic cell of 96 sites, at the perfect crystal's lattice at 0 K, with no spin–orbit coupling or zero-point energy. The learned potential PET-MAD proposed the starting structures, and gives none of the values. Structures and vibrations are r²SCAN's, without spin, with 0.25 eV of Gaussian smearing and k-points about 0.25 Å⁻¹ apart. Energies are single points on an interpolated mesh that is three times as fine, extrapolated from 0.15 eV of smearing to none, each with a search for lower electronic and magnetic states at 0.36 Å⁻¹. PBEsol and RPBE take those structures, scaled to their own volumes of the crystal. The smooth cutoff's middle is 360 eV in r²SCAN and 360 eV in the others. Each energy is corrected to zero pressure, by r²SCAN's stress and bulk modulus. Saddles are from climbing-image elastic bands, and each carrier counts only the lowest routes that were found.", "lab_check": "This method missed its lab check. The main method differed from the measured values of 12 energies of vacancies' formation and migration by 12% on average; 5 elements' activation energies of self-diffusion by 3% on average; 5 elements' diffusion coefficients at high temperatures by a factor of 6.9 on average (all too low); 7 tracers' activation energies in compounds by 27% on average (5 too high); and 4 tracers' diffusion coefficients in compounds by a factor of 110 on average (all too low). Those are in Al, Co, Cu, Mo, MoSi2, Ni2Si, Ni3Al, NiAl, TiAl and W, and we found no firm value for Ru, Rh or Ir. Only the compounds' tracers were outside our limits. Compounds were taken as exactly stoichiometric, though a slight excess of one element can move their energies by more than these misses.", "our_tests": "In r²SCAN, in five or six crystals of high symmetry, cells of over twice the size moved 24 single defects' formation energies by 2% on average (0.13 eV at most), and 10 vacancies' barriers by 2% (0.08 eV). One of those cells' 9 searches for an interstitial missed its lowest form, by 0.2 eV. Denser k-points moved such energies by under 1% on average, and prefactors by up to threefold. A second search, on another potential, repeated 20 of 20 defects' barriers, and VASP's single points differed on 13 by under 1% on average (0.04 eV at most). A search can still miss a lower form or route. ", "about": "A current moves atoms by biasing their diffusion, and this gives that diffusion through the bulk, from the listed carriers alone. Their walks' count of parallel paths can be threefold off. A narrow line's surfaces and boundaries are usually faster. An activation energy is the slope of an Arrhenius plot at 300 °C, and includes the carrier's formation. An element's D is its drift speed under a unit force on its atoms, times kT. It counts only net transport. Cycles that swap like atoms add nothing to it, so a tracer can diffuse many times faster, with a lower activation energy. The faster element's drift first changes the composition, while a void needs whole formula units to leave, whose D is that with the composition kept. The divacancy has one vacancy of each element, and an antisite's vacancy is on the sites that the antisite has joined. Defects are dilute and in equilibrium, which a real film may be far from at 400 °C or less. All methods take their entropies from r²SCAN's classical harmonic vibrations, with any under 1.0 THz raised to that, and with an even thermal expansion to first order. Electrons' and spins' entropies are left out. A compound's formation energies are effective ones: the slope of the Arrhenius plot of a defect's number at 300 °C, at a fixed composition, which is about zero for the defect that holds an excess. An excess of either element is held in solution, though a real crystal may shed it as another phase. The temperatures stand for a working chip, an accelerated test and the hottest step in making its wiring, at zero pressure. The current's force isn't calculated here.", "carriers that rest as other defects, in r²SCAN": {"La interstitial": "La on Si's site and Si interstitial"}, "by composition": {"stoichiometric": {"in the basal plane": {"each carrier's activation energy at its limiting saddle, eV": {"La vacancy": {"r²SCAN": 4.08, "PBEsol": 4.33, "RPBE": 3.79}, "Si vacancy": {"r²SCAN": 1.35, "PBEsol": 1.34, "RPBE": 1.14}, "La antisite with a vacancy": {"r²SCAN": 7.17, "PBEsol": 7.24, "RPBE": 6.65}, "divacancy": {"r²SCAN": 3.35, "PBEsol": 3.87, "RPBE": 3.16}, "La interstitial": {"r²SCAN": 8.21, "PBEsol": 7.87, "RPBE": 7.57}, "Si interstitial": {"r²SCAN": 3.32, "PBEsol": 2.91, "RPBE": 2.93}}, "La": {"set mainly, in r²SCAN at 300 °C, by the": "divacancy", "activation energy, eV": {"r²SCAN": 3.35, "PBEsol": 3.87, "RPBE": 3.16, "spread": "0.71 eV, or 20% of their mean size"}, "r²SCAN prefactor, cm²/s": 0.07, "r²SCAN activation volume, in atoms' volumes": 1.87, "log10 of D, in cm²/s": {"100 °C": {"r²SCAN": -46.4, "PBEsol": -54.0, "RPBE": -43.9, "spread": 10.1}, "300 °C": {"r²SCAN": -30.6, "PBEsol": -35.6, "RPBE": -29.0, "spread": 6.6}, "400 °C": {"r²SCAN": -26.2, "PBEsol": -30.6, "RPBE": -24.8, "spread": 5.8}}}, "Si": {"set mainly, in r²SCAN at 300 °C, by the": "Si vacancy", "activation energy, eV": {"r²SCAN": 1.35, "PBEsol": 1.34, "RPBE": 1.14, "spread": "0.21 eV, or 17% of their mean size"}, "r²SCAN prefactor, cm²/s": 0.009, "r²SCAN activation volume, in atoms' volumes": 0.61, "log10 of D, in cm²/s": {"100 °C": {"r²SCAN": -20.3, "PBEsol": -19.6, "RPBE": -17.4, "spread": 2.9}, "300 °C": {"r²SCAN": -13.9, "PBEsol": -13.4, "RPBE": -12.0, "spread": 1.9}, "400 °C": {"r²SCAN": -12.2, "PBEsol": -11.6, "RPBE": -10.6, "spread": 1.6}}}, "whole formula units": {"set mainly, in r²SCAN at 300 °C, by the": "divacancy", "activation energy, eV": {"r²SCAN": 3.35, "PBEsol": 3.87, "RPBE": 3.16, "spread": "0.71 eV, or 20% of their mean size"}, "r²SCAN prefactor, cm²/s": 0.2, "r²SCAN activation volume, in atoms' volumes": 1.87, "log10 of D, in cm²/s": {"100 °C": {"r²SCAN": -45.9, "PBEsol": -53.5, "RPBE": -43.4, "spread": 10.1}, "300 °C": {"r²SCAN": -30.1, "PBEsol": -35.2, "RPBE": -28.5, "spread": 6.7}, "400 °C": {"r²SCAN": -25.8, "PBEsol": -30.1, "RPBE": -24.3, "spread": 5.8}}}}, "along c": {"each carrier's activation energy at its limiting saddle, eV": {"La vacancy": {"r²SCAN": 4.08, "PBEsol": 4.33, "RPBE": 3.79}, "Si vacancy": {"r²SCAN": 1.41, "PBEsol": 1.38, "RPBE": 1.2}, "La antisite with a vacancy": {"r²SCAN": 7.17, "PBEsol": 7.24, "RPBE": 6.65}, "divacancy": {"r²SCAN": 3.35, "PBEsol": 3.87, "RPBE": 3.16}, "La interstitial": {"r²SCAN": 8.4, "PBEsol": 8.09, "RPBE": 7.86}, "Si interstitial": {"r²SCAN": 3.3, "PBEsol": 3.4, "RPBE": 3.1}}, "La": {"set mainly, in r²SCAN at 300 °C, by the": "divacancy", "activation energy, eV": {"r²SCAN": 3.35, "PBEsol": 3.87, "RPBE": 3.16, "spread": "0.71 eV, or 20% of their mean size"}, "r²SCAN prefactor, cm²/s": 0.4, "r²SCAN activation volume, in atoms' volumes": 1.87, "log10 of D, in cm²/s": {"100 °C": {"r²SCAN": -45.7, "PBEsol": -53.3, "RPBE": -43.2, "spread": 10.1}, "300 °C": {"r²SCAN": -29.9, "PBEsol": -34.9, "RPBE": -28.3, "spread": 6.6}, "400 °C": {"r²SCAN": -25.5, "PBEsol": -29.9, "RPBE": -24.1, "spread": 5.8}}}, "Si": {"set mainly, in r²SCAN at 300 °C, by the": "Si vacancy", "activation energy, eV": {"r²SCAN": 1.4, "PBEsol": 1.38, "RPBE": 1.19, "spread": "0.21 eV, or 16% of their mean size"}, "r²SCAN prefactor, cm²/s": 0.02, "r²SCAN activation volume, in atoms' volumes": 0.57, "log10 of D, in cm²/s": {"100 °C": {"r²SCAN": -20.8, "PBEsol": -19.9, "RPBE": -17.9, "spread": 2.9}, "300 °C": {"r²SCAN": -14.1, "PBEsol": -13.5, "RPBE": -12.2, "spread": 1.9}, "400 °C": {"r²SCAN": -12.3, "PBEsol": -11.7, "RPBE": -10.7, "spread": 1.6}}}, "whole formula units": {"set mainly, in r²SCAN at 300 °C, by the": "divacancy", "activation energy, eV": {"r²SCAN": 3.35, "PBEsol": 3.87, "RPBE": 3.16, "spread": "0.71 eV, or 20% of their mean size"}, "r²SCAN prefactor, cm²/s": 1.0, "r²SCAN activation volume, in atoms' volumes": 1.87, "log10 of D, in cm²/s": {"100 °C": {"r²SCAN": -45.3, "PBEsol": -52.8, "RPBE": -42.7, "spread": 10.1}, "300 °C": {"r²SCAN": -29.5, "PBEsol": -34.5, "RPBE": -27.8, "spread": 6.7}, "400 °C": {"r²SCAN": -25.1, "PBEsol": -29.4, "RPBE": -23.7, "spread": 5.7}}}}}, "0.2 at.% more La": {"in the basal plane": {"each carrier's activation energy at its limiting saddle, eV": {"La vacancy": {"r²SCAN": 5.59, "PBEsol": 6.39, "RPBE": 5.23}, "Si vacancy": {"r²SCAN": 0.6, "PBEsol": 0.31, "RPBE": 0.42}, "La antisite with a vacancy": {"r²SCAN": 4.15, "PBEsol": 3.12, "RPBE": 3.77}, "divacancy": {"r²SCAN": 4.11, "PBEsol": 4.9, "RPBE": 3.88}, "La interstitial": {"r²SCAN": 6.7, "PBEsol": 5.81, "RPBE": 6.13}, "Si interstitial": {"r²SCAN": 4.08, "PBEsol": 3.94, "RPBE": 3.65}}, "La": {"set mainly, in r²SCAN at 300 °C, by the": "divacancy", "activation energy, eV": {"r²SCAN": 4.11, "PBEsol": 3.15, "RPBE": 3.88, "spread": "0.95 eV, or 26% of their mean size"}, "r²SCAN prefactor, cm²/s": 8.0, "r²SCAN activation volume, in atoms' volumes": 2.59, "log10 of D, in cm²/s": {"100 °C": {"r²SCAN": -54.6, "PBEsol": -49.9, "RPBE": -51.5, "spread": 4.7}, "300 °C": {"r²SCAN": -35.2, "PBEsol": -35.1, "RPBE": -33.2, "spread": 2.0}, "400 °C": {"r²SCAN": -29.8, "PBEsol": -31.0, "RPBE": -28.2, "spread": 2.8}}}, "Si": {"set mainly, in r²SCAN at 300 °C, by the": "Si vacancy", "activation energy, eV": {"r²SCAN": 0.6, "PBEsol": 0.31, "RPBE": 0.42, "spread": "0.28 eV, or 64% of their mean size"}, "r²SCAN prefactor, cm²/s": 8e-05, "r²SCAN activation volume, in atoms' volumes": -0.11, "log10 of D, in cm²/s": {"100 °C": {"r²SCAN": -12.2, "PBEsol": -8.3, "RPBE": -9.7, "spread": 3.9}, "300 °C": {"r²SCAN": -9.4, "PBEsol": -6.9, "RPBE": -7.8, "spread": 2.5}, "400 °C": {"r²SCAN": -8.6, "PBEsol": -6.5, "RPBE": -7.2, "spread": 2.1}}}, "whole formula units": {"set mainly, in r²SCAN at 300 °C, by the": "divacancy", "activation energy, eV": {"r²SCAN": 4.11, "PBEsol": 3.15, "RPBE": 3.88, "spread": "0.95 eV, or 26% of their mean size"}, "r²SCAN prefactor, cm²/s": 30.0, "r²SCAN activation volume, in atoms' volumes": 2.59, "log10 of D, in cm²/s": {"100 °C": {"r²SCAN": -54.1, "PBEsol": -49.4, "RPBE": -51.0, "spread": 4.7}, "300 °C": {"r²SCAN": -34.7, "PBEsol": -34.6, "RPBE": -32.7, "spread": 2.0}, "400 °C": {"r²SCAN": -29.4, "PBEsol": -30.5, "RPBE": -27.7, "spread": 2.8}}}}, "along c": {"each carrier's activation energy at its limiting saddle, eV": {"La vacancy": {"r²SCAN": 5.59, "PBEsol": 6.39, "RPBE": 5.23}, "Si vacancy": {"r²SCAN": 0.66, "PBEsol": 0.35, "RPBE": 0.48}, "La antisite with a vacancy": {"r²SCAN": 4.15, "PBEsol": 3.12, "RPBE": 3.77}, "divacancy": {"r²SCAN": 4.11, "PBEsol": 4.9, "RPBE": 3.88}, "La interstitial": {"r²SCAN": 6.9, "PBEsol": 6.03, "RPBE": 6.42}, "Si interstitial": {"r²SCAN": 4.05, "PBEsol": 4.43, "RPBE": 3.82}}, "La": {"set mainly, in r²SCAN at 300 °C, by the": "divacancy", "activation energy, eV": {"r²SCAN": 4.11, "PBEsol": 3.12, "RPBE": 3.88, "spread": "0.99 eV, or 27% of their mean size"}, "r²SCAN prefactor, cm²/s": 40.0, "r²SCAN activation volume, in atoms' volumes": 2.59, "log10 of D, in cm²/s": {"100 °C": {"r²SCAN": -53.9, "PBEsol": -48.9, "RPBE": -50.8, "spread": 5.0}, "300 °C": {"r²SCAN": -34.5, "PBEsol": -34.3, "RPBE": -32.5, "spread": 2.0}, "400 °C": {"r²SCAN": -29.1, "PBEsol": -30.2, "RPBE": -27.5, "spread": 2.7}}}, "Si": {"set mainly, in r²SCAN at 300 °C, by the": "Si vacancy", "activation energy, eV": {"r²SCAN": 0.65, "PBEsol": 0.35, "RPBE": 0.47, "spread": "0.30 eV, or 62% of their mean size"}, "r²SCAN prefactor, cm²/s": 0.0001, "r²SCAN activation volume, in atoms' volumes": -0.16, "log10 of D, in cm²/s": {"100 °C": {"r²SCAN": -12.6, "PBEsol": -8.6, "RPBE": -10.2, "spread": 4.0}, "300 °C": {"r²SCAN": -9.6, "PBEsol": -6.9, "RPBE": -8.0, "spread": 2.7}, "400 °C": {"r²SCAN": -8.7, "PBEsol": -6.5, "RPBE": -7.4, "spread": 2.2}}}, "whole formula units": {"set mainly, in r²SCAN at 300 °C, by the": "divacancy", "activation energy, eV": {"r²SCAN": 4.11, "PBEsol": 3.12, "RPBE": 3.88, "spread": "0.99 eV, or 27% of their mean size"}, "r²SCAN prefactor, cm²/s": 100.0, "r²SCAN activation volume, in atoms' volumes": 2.59, "log10 of D, in cm²/s": {"100 °C": {"r²SCAN": -53.4, "PBEsol": -48.5, "RPBE": -50.4, "spread": 4.9}, "300 °C": {"r²SCAN": -34.0, "PBEsol": -33.8, "RPBE": -32.1, "spread": 1.9}, "400 °C": {"r²SCAN": -28.7, "PBEsol": -29.7, "RPBE": -27.0, "spread": 2.7}}}}}, "0.2 at.% more Si": {"in the basal plane": {"each carrier's activation energy at its limiting saddle, eV": {"La vacancy": {"r²SCAN": 3.32, "PBEsol": 3.56, "RPBE": 3.02}, "Si vacancy": {"r²SCAN": 1.73, "PBEsol": 1.73, "RPBE": 1.52}, "La antisite with a vacancy": {"r²SCAN": 8.69, "PBEsol": 8.77, "RPBE": 8.19}, "divacancy": {"r²SCAN": 2.97, "PBEsol": 3.49, "RPBE": 2.78}, "La interstitial": {"r²SCAN": 8.97, "PBEsol": 8.64, "RPBE": 8.34}, "Si interstitial": {"r²SCAN": 2.94, "PBEsol": 2.53, "RPBE": 2.55}}, "La": {"set mainly, in r²SCAN at 300 °C, by the": "divacancy", "activation energy, eV": {"r²SCAN": 2.97, "PBEsol": 3.5, "RPBE": 2.78, "spread": "0.72 eV, or 23% of their mean size"}, "r²SCAN prefactor, cm²/s": 0.006, "r²SCAN activation volume, in atoms' volumes": 1.51, "log10 of D, in cm²/s": {"100 °C": {"r²SCAN": -42.4, "PBEsol": -49.8, "RPBE": -40.0, "spread": 9.8}, "300 °C": {"r²SCAN": -28.3, "PBEsol": -33.3, "RPBE": -26.9, "spread": 6.4}, "400 °C": {"r²SCAN": -24.5, "PBEsol": -28.7, "RPBE": -23.3, "spread": 5.4}}}, "Si": {"set mainly, in r²SCAN at 300 °C, by the": "Si vacancy", "activation energy, eV": {"r²SCAN": 1.73, "PBEsol": 1.73, "RPBE": 1.52, "spread": "0.21 eV, or 13% of their mean size"}, "r²SCAN prefactor, cm²/s": 0.1, "r²SCAN activation volume, in atoms' volumes": 0.96, "log10 of D, in cm²/s": {"100 °C": {"r²SCAN": -24.4, "PBEsol": -23.8, "RPBE": -21.2, "spread": 3.2}, "300 °C": {"r²SCAN": -16.2, "PBEsol": -15.7, "RPBE": -14.1, "spread": 2.1}, "400 °C": {"r²SCAN": -14.0, "PBEsol": -13.4, "RPBE": -12.1, "spread": 1.9}}}, "whole formula units": {"set mainly, in r²SCAN at 300 °C, by the": "divacancy", "activation energy, eV": {"r²SCAN": 2.97, "PBEsol": 3.5, "RPBE": 2.78, "spread": "0.72 eV, or 23% of their mean size"}, "r²SCAN prefactor, cm²/s": 0.02, "r²SCAN activation volume, in atoms' volumes": 1.51, "log10 of D, in cm²/s": {"100 °C": {"r²SCAN": -41.9, "PBEsol": -49.3, "RPBE": -39.6, "spread": 9.7}, "300 °C": {"r²SCAN": -27.9, "PBEsol": -32.8, "RPBE": -26.4, "spread": 6.4}, "400 °C": {"r²SCAN": -24.0, "PBEsol": -28.2, "RPBE": -22.8, "spread": 5.4}}}}, "along c": {"each carrier's activation energy at its limiting saddle, eV": {"La vacancy": {"r²SCAN": 3.32, "PBEsol": 3.56, "RPBE": 3.02}, "Si vacancy": {"r²SCAN": 1.79, "PBEsol": 1.77, "RPBE": 1.58}, "La antisite with a vacancy": {"r²SCAN": 8.69, "PBEsol": 8.77, "RPBE": 8.19}, "divacancy": {"r²SCAN": 2.97, "PBEsol": 3.49, "RPBE": 2.78}, "La interstitial": {"r²SCAN": 9.17, "PBEsol": 8.85, "RPBE": 8.63}, "Si interstitial": {"r²SCAN": 2.92, "PBEsol": 3.02, "RPBE": 2.71}}, "La": {"set mainly, in r²SCAN at 300 °C, by the": "divacancy", "activation energy, eV": {"r²SCAN": 2.97, "PBEsol": 3.5, "RPBE": 2.78, "spread": "0.72 eV, or 23% of their mean size"}, "r²SCAN prefactor, cm²/s": 0.03, "r²SCAN activation volume, in atoms' volumes": 1.51, "log10 of D, in cm²/s": {"100 °C": {"r²SCAN": -41.7, "PBEsol": -49.1, "RPBE": -39.4, "spread": 9.7}, "300 °C": {"r²SCAN": -27.6, "PBEsol": -32.6, "RPBE": -26.2, "spread": 6.4}, "400 °C": {"r²SCAN": -23.8, "PBEsol": -28.0, "RPBE": -22.6, "spread": 5.4}}}, "Si": {"set mainly, in r²SCAN at 300 °C, by the": "Si vacancy", "activation energy, eV": {"r²SCAN": 1.78, "PBEsol": 1.76, "RPBE": 1.57, "spread": "0.21 eV, or 12% of their mean size"}, "r²SCAN prefactor, cm²/s": 0.2, "r²SCAN activation volume, in atoms' volumes": 0.92, "log10 of D, in cm²/s": {"100 °C": {"r²SCAN": -24.8, "PBEsol": -24.0, "RPBE": -21.7, "spread": 3.1}, "300 °C": {"r²SCAN": -16.4, "PBEsol": -15.7, "RPBE": -14.3, "spread": 2.1}, "400 °C": {"r²SCAN": -14.1, "PBEsol": -13.4, "RPBE": -12.3, "spread": 1.8}}}, "whole formula units": {"set mainly, in r²SCAN at 300 °C, by the": "divacancy", "activation energy, eV": {"r²SCAN": 2.97, "PBEsol": 3.5, "RPBE": 2.78, "spread": "0.72 eV, or 23% of their mean size"}, "r²SCAN prefactor, cm²/s": 0.09, "r²SCAN activation volume, in atoms' volumes": 1.51, "log10 of D, in cm²/s": {"100 °C": {"r²SCAN": -41.2, "PBEsol": -48.6, "RPBE": -38.9, "spread": 9.7}, "300 °C": {"r²SCAN": -27.2, "PBEsol": -32.1, "RPBE": -25.7, "spread": 6.4}, "400 °C": {"r²SCAN": -23.3, "PBEsol": -27.5, "RPBE": -22.1, "spread": 5.4}}}}}}, "for reference, copper, calculated alike": {"set mainly, in r²SCAN at 300 °C, by the": "Cu vacancy", "activation energy, eV": {"r²SCAN": 1.96, "PBEsol": 2.07, "RPBE": 1.68, "spread": "0.39 eV, or 20% of their mean size"}, "r²SCAN prefactor, cm²/s": 0.05, "r²SCAN activation volume, in atoms' volumes": 0.83, "log10 of D, in cm²/s": {"100 °C": {"r²SCAN": -27.8, "PBEsol": -29.3, "RPBE": -24.1, "spread": 5.2}, "300 °C": {"r²SCAN": -18.6, "PBEsol": -19.5, "RPBE": -16.1, "spread": 3.4}, "400 °C": {"r²SCAN": -16.0, "PBEsol": -16.8, "RPBE": -13.9, "spread": 2.9}}}, "doubts": ["Some of these results are doubtful; see the notes after them."], "notes_on_the_results": {"doubts": ["It leaves out the Si antisite with a vacancy, which could be faster.", "For the La vacancy: The potential's search left paths untried or unsettled that might be lower.", "For the La antisite with a vacancy: The potential's search left paths untried or unsettled that might be lower.", "For the divacancy: The potential's search left paths untried or unsettled that might be lower.", "For the La interstitial: The potential's search left paths untried or unsettled that might be lower.", "For the Si interstitial: The potential's search left paths untried or unsettled that might be lower."]}}